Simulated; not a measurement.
{"material": "I4/mmm Bi₂O₂Te(112) on I4₁/a BaMoO₄(101)", "family": "junctions of semiconductors and insulators", "design": {"substrate": "BaMoO4", "film": "Bi2O2Te", "fit": 1}, "method": "One abrupt interface between two stoichiometric slabs in vacuum, at 0 K, with the film strained to the substrate. Indices are on the axes of each space group's standard setting. Each crystal was relaxed beforehand in r²SCAN+rVV10 in VASP. The learned potential PET-MAD ranked its faces and endings, and with D3 chose the arrangement, and but for magnetic metals and some other magnets set the film's thinning and inner displacements and each slab's far face, which DFT holds as they are. r²SCAN+rVV10 in our DFT code (PAW, 480 eV, dipole correction) relaxed up to 6 Å on each side of the interface, and the same atoms of each slab alone, for up to three pairs of endings. The values are those of the pair with the highest work of separation less the cost of its two cuts, which is the potential's less what the bare slabs gain in DFT. Band edges are those of the unstrained bulk crystals in HSE06, plus any spin–orbit shift, lined up by the atoms' potentials in each slab's middle, and followed to the interface along any field there. The spin–orbit shifts of Bi₂O₂Te are HSE06's own, on that build. They're how far the whole zone's edges move, against the mean potential, when the coupling is turned on. The spin–orbit shifts of BaMoO₄ are from r²SCAN in VASP. A bare slab's levels follow its field only until a band edge reaches the Fermi level, but the dipole follows it all the way, as the joined cell's levels do.", "check_against_measurements": {"summary": "The valence offsets were compared with published measurements on 103 pairs, whatever face was measured, and the conduction offsets on 40, many of them derived from measured gaps. They were 0.91 and 0.93 eV off (root mean square). Half of the valence offsets were within 0.38 eV, but 19 missed by over 1 eV, and the worst by 3.9 eV. Sorted afterwards, those with a face that is said to be made neutral by a partly filled plane, or with a warning of a field, did no better than predicting no change, and those with a gap of over 6 eV were about 1.2 eV off. The work and the dipole are unchecked. About a fifth of the library was added after this comparison: most of its magnets, ordered alloys and semimetals, every crystal of over 24 atoms, and those with Pr, Nd or a noble gas.", "properties": {"valence offset": {"bar": "missed, with a mean error in a change of 0.92 eV, against a bar of 0.35 and 1.76 for predicting no change", "least_change_taken_as_resolved": "0.95 eV"}, "conduction offset": {"bar": "missed, with a mean error in a change of 0.70 eV, against a bar of 0.35 and 1.42 for predicting no change", "least_change_taken_as_resolved": "0.95 eV"}}}, "known_limit": "Our DFT code often warns that a k-mesh, which is shifted off Γ, lacks the crystal's symmetry. For 107 bulk crystals with that warning, the HSE06 gaps were within 0.1 eV of VASP's. Its effect on the slabs is untested.", "warnings": ["Nothing tests how far the two crystals would react in time, or whether this interface could be grown. Other faces, endings or oxygen contents can give very different values."], "caution": "Some of these results are doubtful; see the notes after them.", "substrate": {"formula": "BaMoO4", "space_group": "I4_1/a", "lattice_lengths_A": [5.588, 5.588, 12.626], "face": "(101)", "cells_in_the_ending": 1, "outer_planes_before_relaxing": "BaO, O at 0.5 Å, O at 1.0 Å, MoO at 1.4 Å", "on_the_relaxed_bare_face": "each element's outermost atom lies at a depth of 0.0 Å for O, 0.1 Å for Ba and 1.1 Å for Mo", "hse06_gap_eV": 5.52, "r2scan_rvv10_gap_without_spin_orbit_coupling_eV": 4.45, "spin_orbit_coupling_included": true, "bare_ionisation_energy_eV": 6.62, "bare_electron_affinity_eV": 1.1}, "film": {"formula": "Bi2O2Te", "space_group": "I4/mmm", "lattice_lengths_A": [3.98, 3.98, 12.696], "face": "(112)", "cells_in_the_ending": 1, "outer_planes_before_relaxing": "Bi, O₂Te at 0.8 Å, Bi at 1.6 Å, Bi at 2.6 Å", "on_the_relaxed_bare_face": "each element's outermost atom lies at a depth of 0.0 Å for Bi, 0.3 Å for Te and 0.5 Å for O", "note": "The lattice lengths are the unstrained crystal's, and the bare levels the strained film's.", "hse06_gap_eV": 0.1, "r2scan_rvv10_gap_without_spin_orbit_coupling_eV": 0.18, "spin_orbit_coupling_included": true, "bare_ionisation_energy_eV": null, "bare_electron_affinity_eV": null}, "fit": "2 cells of Bi₂O₂Te(112) on 2 of BaMoO₄(101), with [1-10] along [010], in 77.2 Å² and 186 atoms; the film is strained by −0.6% and −0.7% in the plane and +0.7% along its normal", "values": {"valence_offset_eV": 3.24, "conduction_offset_eV": -2.19, "work_of_separation_J_per_m2": 0.62, "shortest_distance_across_A": 2.44, "interface_dipole_eV": 1.32, "alignment": "straddling (type I), with the lower conduction edge in Bi₂O₂Te and the higher valence edge in Bi₂O₂Te"}, "standard_errors": {}, "definitions": {"valence_offset_eV": "The film's valence edge less the substrate's.", "conduction_offset_eV": "The film's conduction edge less the substrate's.", "work_of_separation_J_per_m2": "The energy to part the interface into two relaxed slabs, with the film still strained.", "shortest_distance_across_A": "The shortest distance between an atom of the substrate and one of the film.", "interface_dipole_eV": "How far joining raises the film's levels against the substrate's, from where a common vacuum level puts them."}, "search": ["the learned potential PET-MAD, with D3's dispersion, relaxed 32 placings, and has a work of separation of 0.67 J/m² for this one", "BaMoO₄ ends, before relaxing and in one cell of its face, in BaO, O at 0.5 Å, O at 1.0 Å, MoO at 1.4 Å", "Bi₂O₂Te ends, before relaxing and in one cell of its face, in Bi, O₂Te at 0.8 Å, Bi at 1.6 Å, Bi at 2.6 Å"], "other_endings": [], "bonding": "shortest distance across 2.44 Å (Bi–O, the film's atom first); contacts within 1.17 times their covalent radii and 0.7 Å of both atoms' shortest: Bi–O 1.3 per nm² at 2.44 Å, O–Ba 3.9 per nm² at 2.80–2.88 Å, Te–Ba 1.3 per nm² at 3.50 Å", "structure": {"cell_A": [[5.588, 0.0, 0.0], [0.0, 13.807, 0.0], [0.0, 0.0, 56.0]], "symbols": "Ba O O O Mo O O Mo O O O Ba Ba O O O Mo O O Mo O O O Ba Ba O O O Mo O O Mo O O O Ba Ba O O O Mo O O Mo O O O Ba Ba O O O Mo O O Mo O O O Ba Ba O O O Mo O O Mo O O O Ba Ba O O O Mo O O Mo O O O Ba Ba O O O Mo O O Mo O O O Ba Bi O O Te Bi Bi O O Te Bi Bi O O Te Bi Bi O O Te Bi Bi O O Te Bi Bi O O Te Bi Bi O O Te Bi Bi O O Te Bi Bi O O Te Bi Bi O O Te Bi Bi O O Te Bi Bi O O Te Bi Bi O O Te Bi Bi O O Te Bi Bi O O Te Bi Bi O O Te Bi Bi O O Te Bi Bi O O Te Bi", "substrate_atoms": 96, "positions_from_the_learned_potential_A": [[2.87, 1.94, 6.9], [1.74, 6.78, 6.78], [3.39, 4.45, 7.08], [0.62, 3.23, 7.65], [2.85, 5.93, 7.85], [1.46, 0.1, 8.11], [4.24, 1.82, 9.1], [0.0, 2.98, 9.27], [2.1, 5.57, 9.43], [4.93, 4.43, 10.05], [1.33, 2.36, 10.28], [2.8, 0.08, 10.54], [2.79, 4.14, 11.82], [4.29, 1.88, 12.06], [3.49, 6.72, 12.31], [0.69, 5.65, 12.78], [0.0, 1.25, 13.09], [1.3, 2.44, 13.32], [4.29, 4.08, 14.14], [0.0, 5.27, 14.37], [4.9, 0.87, 14.68], [4.9, 6.7, 15.16], [1.3, 4.64, 15.41], [2.79, 2.38, 15.65], [2.79, 6.4, 16.93], [4.29, 4.14, 17.17], [0.69, 2.08, 17.42], [3.49, 1.01, 17.89], [0.0, 3.51, 18.2], [1.3, 4.7, 18.43], [4.29, 6.34, 19.25], [2.79, 0.62, 19.48], [4.9, 3.13, 19.79], [2.1, 2.06, 20.27], [1.3, 6.9, 20.52], [2.79, 4.64, 20.76], [0.05, 1.75, 22.0], [4.21, 6.32, 22.57], [0.69, 4.3, 22.65], [3.6, 3.36, 22.99], [5.57, 5.67, 23.49], [4.22, 0.05, 23.51], [1.72, 1.69, 24.35], [2.97, 2.93, 24.59], [5.06, 5.43, 25.23], [2.24, 4.35, 25.34], [4.37, 2.37, 25.52], [0.22, 0.05, 25.68], [0.08, 8.84, 6.9], [4.53, 13.68, 6.78], [0.6, 11.35, 7.08], [3.41, 10.13, 7.65], [0.05, 12.84, 7.85], [4.26, 7.01, 8.11], [1.45, 8.73, 9.1], [2.79, 9.88, 9.27], [4.89, 12.48, 9.43], [2.14, 11.34, 10.05], [4.12, 9.27, 10.28], [0.01, 6.99, 10.54], [0.0, 11.04, 11.82], [1.5, 8.78, 12.06], [0.69, 13.62, 12.31], [3.49, 12.55, 12.78], [2.79, 8.15, 13.09], [4.09, 9.34, 13.32], [1.5, 10.98, 14.14], [2.79, 12.17, 14.37], [2.1, 7.77, 14.68], [2.1, 13.6, 15.16], [4.09, 11.54, 15.41], [0.0, 9.28, 15.65], [0.0, 13.3, 16.93], [1.5, 11.04, 17.17], [3.49, 8.98, 17.42], [0.69, 7.91, 17.89], [2.79, 10.41, 18.2], [4.09, 11.6, 18.43], [1.5, 13.24, 19.25], [0.0, 7.53, 19.48], [2.1, 10.03, 19.79], [4.9, 8.96, 20.27], [4.09, 13.8, 20.52], [0.0, 11.55, 20.76], [2.72, 8.65, 22.0], [1.53, 13.31, 22.28], [3.5, 11.23, 22.54], [0.5, 9.9, 23.13], [2.87, 12.71, 23.29], [1.24, 6.89, 23.54], [3.66, 8.91, 24.44], [5.22, 9.73, 24.65], [2.22, 12.37, 24.87], [5.0, 11.29, 25.54], [0.47, 8.69, 25.77], [2.54, 6.91, 25.9], [5.09, 2.89, 49.22], [0.83, 8.1, 48.77], [3.76, 8.1, 48.78], [2.29, 4.53, 48.97], [5.09, 6.48, 48.08], [2.3, 8.64, 47.23], [3.71, 6.88, 46.3], [0.88, 6.88, 46.3], [5.09, 3.45, 46.33], [2.3, 5.25, 45.58], [5.09, 7.44, 44.52], [0.9, 5.77, 43.74], [3.69, 5.77, 43.74], [2.29, 9.21, 43.74], [5.09, 4.1, 42.94], [2.3, 6.31, 41.93], [3.7, 4.63, 41.15], [0.89, 4.63, 41.15], [5.09, 8.08, 41.15], [2.3, 2.96, 40.35], [5.09, 5.17, 39.34], [0.9, 3.5, 38.55], [3.69, 3.5, 38.55], [2.29, 6.95, 38.56], [5.09, 8.73, 37.76], [2.3, 4.04, 36.74], [3.7, 9.27, 35.96], [0.89, 9.27, 35.96], [5.09, 5.81, 35.97], [2.3, 7.6, 35.17], [5.09, 2.91, 34.15], [0.9, 8.13, 33.37], [3.69, 8.13, 33.37], [2.29, 4.68, 33.38], [5.12, 6.45, 32.56], [2.33, 8.66, 31.53], [3.75, 6.99, 30.74], [0.92, 6.97, 30.76], [5.06, 3.6, 30.71], [2.4, 5.24, 29.74], [5.18, 7.47, 29.05], [0.96, 5.91, 28.07], [3.85, 5.87, 28.14], [2.2, 2.4, 28.14], [5.25, 4.29, 27.34], [5.09, 9.8, 49.22], [0.83, 1.2, 48.77], [3.76, 1.19, 48.78], [2.29, 11.43, 48.97], [5.09, 13.38, 48.08], [2.3, 1.74, 47.23], [3.71, 13.78, 46.3], [0.88, 13.78, 46.3], [5.09, 10.35, 46.33], [2.3, 12.15, 45.58], [5.09, 0.54, 44.52], [0.9, 12.67, 43.74], [3.69, 12.67, 43.74], [2.29, 2.31, 43.74], [5.09, 11.0, 42.94], [2.3, 13.21, 41.93], [3.7, 11.53, 41.15], [0.89, 11.53, 41.15], [5.09, 1.18, 41.15], [2.3, 9.87, 40.35], [5.09, 12.08, 39.34], [0.9, 10.4, 38.55], [3.69, 10.4, 38.55], [2.29, 0.04, 38.56], [5.09, 1.83, 37.76], [2.3, 10.94, 36.74], [3.7, 2.36, 35.96], [0.89, 2.36, 35.96], [5.09, 12.72, 35.97], [2.3, 0.7, 35.17], [5.09, 9.81, 34.15], [0.9, 1.23, 33.37], [3.69, 1.23, 33.37], [2.29, 11.58, 33.38], [5.08, 13.33, 32.63], [2.28, 1.81, 31.59], [3.66, 0.13, 30.84], [0.84, 0.14, 30.82], [5.11, 10.43, 30.92], [2.26, 12.27, 29.84], [5.04, 0.66, 29.15], [0.8, 12.8, 28.27], [3.77, 12.75, 28.31], [2.36, 9.41, 28.28], [5.06, 11.02, 27.94]], "relaxed_positions_A": [[2.87, 1.94, 6.9], [1.74, 6.78, 6.78], [3.39, 4.45, 7.08], [0.62, 3.23, 7.65], [2.85, 5.93, 7.85], [1.46, 0.1, 8.11], [4.24, 1.82, 9.1], [0.0, 2.98, 9.27], [2.1, 5.57, 9.43], [4.93, 4.43, 10.05], [1.33, 2.36, 10.28], [2.8, 0.08, 10.54], [2.79, 4.14, 11.82], [4.29, 1.88, 12.06], [3.49, 6.72, 12.31], [0.69, 5.65, 12.78], [0.0, 1.25, 13.09], [1.3, 2.44, 13.32], [4.29, 4.08, 14.14], [0.0, 5.27, 14.37], [4.9, 0.87, 14.68], [4.9, 6.7, 15.16], [1.3, 4.64, 15.41], [2.79, 2.38, 15.65], [2.79, 6.4, 16.93], [4.29, 4.14, 17.17], [0.69, 2.08, 17.42], [3.49, 1.01, 17.89], [0.0, 3.51, 18.2], [1.3, 4.7, 18.43], [4.29, 6.34, 19.25], [2.79, 0.62, 19.48], [4.9, 3.13, 19.79], [2.1, 2.06, 20.27], [1.3, 6.9, 20.52], [2.79, 4.64, 20.76], [0.06, 1.76, 22.03], [4.23, 6.35, 22.49], [0.69, 4.31, 22.61], [3.58, 3.34, 22.96], [5.57, 5.69, 23.45], [4.24, 0.03, 23.49], [1.73, 1.65, 24.32], [2.96, 2.91, 24.56], [5.03, 5.44, 25.15], [2.23, 4.32, 25.32], [4.36, 2.34, 25.49], [0.23, 0.05, 25.69], [0.08, 8.84, 6.9], [4.53, 13.68, 6.78], [0.6, 11.35, 7.08], [3.41, 10.13, 7.65], [0.05, 12.84, 7.85], [4.26, 7.01, 8.11], [1.45, 8.73, 9.1], [2.79, 9.88, 9.27], [4.89, 12.48, 9.43], [2.14, 11.34, 10.05], [4.12, 9.27, 10.28], [0.01, 6.99, 10.54], [0.0, 11.04, 11.82], [1.5, 8.78, 12.06], [0.69, 13.62, 12.31], [3.49, 12.55, 12.78], [2.79, 8.15, 13.09], [4.09, 9.34, 13.32], [1.5, 10.98, 14.14], [2.79, 12.17, 14.37], [2.1, 7.77, 14.68], [2.1, 13.6, 15.16], [4.09, 11.54, 15.41], [0.0, 9.28, 15.65], [0.0, 13.3, 16.93], [1.5, 11.04, 17.17], [3.49, 8.98, 17.42], [0.69, 7.91, 17.89], [2.79, 10.41, 18.2], [4.09, 11.6, 18.43], [1.5, 13.24, 19.25], [0.0, 7.53, 19.48], [2.1, 10.03, 19.79], [4.9, 8.96, 20.27], [4.09, 13.8, 20.52], [0.0, 11.55, 20.76], [2.72, 8.64, 22.02], [1.55, 13.31, 22.25], [3.5, 11.23, 22.51], [0.51, 9.91, 23.1], [2.87, 12.71, 23.27], [1.26, 6.9, 23.52], [3.69, 8.89, 24.43], [5.24, 9.72, 24.64], [2.2, 12.36, 24.84], [5.0, 11.29, 25.5], [0.5, 8.69, 25.76], [2.55, 6.87, 25.89], [5.11, 2.9, 49.22], [0.85, 8.11, 48.78], [3.78, 8.11, 48.78], [2.31, 4.54, 48.98], [5.11, 6.48, 48.08], [2.32, 8.65, 47.23], [3.74, 6.89, 46.31], [0.9, 6.89, 46.31], [5.11, 3.46, 46.33], [2.32, 5.25, 45.58], [5.11, 7.45, 44.52], [0.92, 5.77, 43.74], [3.71, 5.77, 43.74], [2.31, 9.22, 43.75], [5.11, 4.11, 42.95], [2.32, 6.32, 41.93], [3.72, 4.64, 41.15], [0.92, 4.64, 41.15], [5.11, 8.09, 41.16], [2.32, 2.97, 40.36], [5.11, 5.18, 39.34], [0.92, 3.51, 38.56], [3.71, 3.51, 38.56], [2.31, 6.96, 38.56], [5.11, 8.74, 37.76], [2.32, 4.05, 36.75], [3.72, 9.28, 35.97], [0.92, 9.28, 35.97], [5.11, 5.82, 35.97], [2.32, 7.61, 35.17], [5.11, 2.91, 34.16], [0.92, 8.14, 33.37], [3.71, 8.14, 33.37], [2.31, 4.69, 33.38], [5.14, 6.47, 32.59], [2.35, 8.69, 31.53], [3.78, 7.01, 30.75], [0.93, 6.99, 30.77], [5.09, 3.62, 30.65], [2.4, 5.29, 29.78], [5.18, 7.51, 29.05], [0.96, 5.91, 28.1], [3.84, 5.89, 28.17], [2.24, 2.41, 28.16], [5.25, 4.28, 27.46], [5.11, 9.8, 49.22], [0.85, 1.21, 48.78], [3.78, 1.2, 48.78], [2.31, 11.44, 48.98], [5.11, 13.39, 48.08], [2.32, 1.74, 47.23], [3.74, 13.79, 46.31], [0.9, 13.79, 46.31], [5.11, 10.36, 46.33], [2.32, 12.16, 45.58], [5.11, 0.55, 44.52], [0.92, 12.68, 43.74], [3.71, 12.68, 43.74], [2.31, 2.32, 43.75], [5.11, 11.01, 42.95], [2.32, 13.22, 41.93], [3.72, 11.54, 41.15], [0.92, 11.54, 41.15], [5.11, 1.19, 41.16], [2.32, 9.87, 40.36], [5.11, 12.09, 39.34], [0.92, 10.41, 38.56], [3.71, 10.41, 38.56], [2.31, 0.05, 38.56], [5.11, 1.84, 37.76], [2.32, 10.95, 36.75], [3.72, 2.37, 35.97], [0.92, 2.37, 35.97], [5.11, 12.73, 35.97], [2.32, 0.7, 35.17], [5.11, 9.82, 34.16], [0.92, 1.24, 33.37], [3.71, 1.24, 33.37], [2.31, 11.59, 33.38], [5.09, 13.35, 32.65], [2.29, 1.82, 31.58], [3.69, 0.14, 30.84], [0.85, 0.15, 30.83], [5.14, 10.44, 30.91], [2.28, 12.28, 29.85], [5.06, 0.67, 29.16], [0.82, 12.8, 28.27], [3.79, 12.75, 28.31], [2.38, 9.4, 28.29], [5.07, 11.03, 27.93]], "largest_force_eV_per_A": 0.061}, "notes_on_the_results": {"warnings": ["The slab of Bi₂O₂Te carries a field, by which its levels are put 0.15 eV lower at the interface than in its middle. The values are less sure for that.", "Spin–orbit coupling may close or invert Bi₂O₂Te's gap, so its edges may be out by a few tenths of an eV.", "The comparison with measurements had no search of the whole zone, and took every spin–orbit shift from r²SCAN, so it doesn't test how the edges of Bi₂O₂Te are found here."], "why_null": "Values of bare_ionisation_energy_eV and bare_electron_affinity_eV that aren't known to be sound are left out."}, "run_times": ["structure search with the learned potential PET-MAD and D3 (186 atoms): 391 s on 16 vCPUs (Intel Xeon).", "r²SCAN+rVV10 potentials and edges of a bulk crystal in our DFT code, 2 runs (5 to 12 atoms): 5 to 6 s each on 16 vCPUs (AMD EPYC, Intel Xeon).", "HSE06 band edges of a bulk crystal in our DFT code, 2 runs (5 to 12 atoms): 6 to 9 s each on 16 vCPUs (AMD EPYC).", "r²SCAN+rVV10 relaxation of a slab in our DFT code, 3 runs (90 to 186 atoms): 154 to 1,989 s each on 16 vCPUs (AMD EPYC, Intel Xeon).", "r²SCAN+rVV10 single point of a slab in our DFT code, 3 runs (90 to 186 atoms): 116 to 343 s each on 16 vCPUs (Intel Xeon).", "HSE06 band edges of BaMoO₄, at listed points and over the zone, in our DFT code (12 atoms): 17 s on 16 vCPUs (AMD EPYC).", "HSE06 band edges of Bi₂O₂Te, at listed points and over the zone, in our DFT code (5 atoms): 12 s on 16 vCPUs (AMD EPYC).", "HSE06 band edges of Bi₂O₂Te over the zone, without and with spin–orbit coupling, each started from r²SCAN, in our DFT code (5 atoms): 234 s on 16 vCPUs (Intel Xeon)."]}